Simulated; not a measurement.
{"subject": "a clean grain boundary", "material": "NiSi (MnP type)", "boundary": "(312) twin boundary", "method": "Plane-wave PAW DFT in our DFT code, at 0 K, without vibrations or spin–orbit coupling. The cell is a periodic bicrystal of 156 atoms, with two equivalent boundaries about 13 Å apart. r²SCAN relaxed its atoms (to 0.01 eV/Å, from a shaken start in place of the program's test for saddles) and its third vector, with the other two held at r²SCAN's bulk lattice. The boundary's energy is the bicrystal's excess over the perfect crystal, on the same k-points in the plane. The work of separation is the energy to part one boundary into two faces in the same repeat, so it has no plastic work and no larger reconstruction. The faces are as the cut leaves them, and may keep part of the boundary. r²SCAN relaxed the faces on a coarser mesh, and their energy is on the bicrystal's. The values in PBEsol and RPBE are single points on r²SCAN's structures, scaled evenly to each method's own bulk volume. The bicrystal's mesh has 46 k-points, a Gaussian smearing of 0.15 eV is extrapolated to none, and the smooth cutoff's middle is 480 eV in r²SCAN, 450 eV in PBEsol and 450 eV in RPBE. The search for lower electronic states was on for these energies.", "search": "Potentials only proposed the structures. 5,988 trials, many with annealing, varied the grains' slide and the boundary's number of atoms, in one coincidence cell alone, at the crystal's own composition. Most ran on the learned potential NEP89, and the learned potential PET-MAD ranked the best. The first two searches, which were independent, ended on the same energy. r²SCAN relaxed 3 candidates, and this is the lowest that ended soundly, or the simplest within 0.003 J/m² plus 0.7% of it. The cut is the weakest that the potential found among 138 flat and wavy ones, with the two weakest compared in r²SCAN.", "lab_check": "Our energies of conducting compounds' boundaries have no lab check, as we found no usable measurement.", "our_tests": "These are of samples from all our crystals. Of 62 boundaries searched again, about three times as long and from other seeds, 4 fell by 3 to 5% in energy and no other by over 1%. In 30, grains 1.7 times as thick changed the energy by 1.3% on average (at most 6.5%), and the excess volume by 0.03 Å (10% of its mean). Relaxing 13 again, with no symmetry and the program's own tolerances and test for saddles, left 12 within 0.5%, while one grain of the other transformed. On six, VASP's r²SCAN was within 3% of our DFT code's in the work of separation, and in the energy within 4%, or 0.003 J/m² for a twin of 0.02.", "doubts": ["Its work of separation is an upper bound, as a larger repeat or a further search may find a weaker cut.", "Some of these results are doubtful; see the notes after them."], "geometry": {"relation": "The upper grain is the lower one turned by 180° about the boundary's normal.", "disorientation_deg": 77, "lower_grain's_directions": {"x": "[1-1-1]"}, "r²SCAN_lattice_constants_A": [5.111, 3.345, 5.569], "space_group": "Pnma", "in_series": ["twins by 180° about the boundary's normal"]}, "boundary_energy_J_m2": {"r²SCAN": 1.097, "PBEsol": 1.06, "RPBE": 0.951}, "work_of_separation_J_m2": {"r²SCAN": 2.79, "PBEsol": 3.08, "RPBE": 2.21}, "agreement": "The methods agree on the sign of the boundary's energy, and span 13% of r²SCAN's value. The methods agree on the sign of the work of separation, and span 31% of r²SCAN's value.", "r²SCAN_plain_faces": {"about": "r²SCAN relaxed the perfect crystal's slab, 14 Å thick or more and in its smallest repeat, at the flat cut on this plane that the potential found weakest. Where the grains' planes differ, it's the mean of their two slabs. The work to those faces is the work of that cleaving less the boundary's energy.", "work_of_cleaving_the_perfect_crystal_J_m2": 4.03, "work_of_separation_to_those_faces_J_m2": 2.93}, "r²SCAN_form": {"about": "A bond joins unlike atoms within 2.94 Å, so any between like atoms go uncounted. An atom is disturbed if its nearest shells, of twelve or more atoms, lie, as a root mean square, over a tenth of the shortest bond from their places in either grain. A hole's radius is the distance from its middle to the nearest nucleus. Counts are for one boundary.", "excess_volume_A3_per_A2": 0.09, "repeat_in_coincidence_cells": 1, "repeat's_area_A2": 71.4, "the_boundary's_plane_is": "no mirror or glide plane", "disturbed_atoms_per_nm2": 42.0, "net_bonds_missing_per_nm2": 2.8, "bonds_cut_in_separation_per_nm2": 21.0, "shortest_distances_A": {"bicrystal": {"Ni–Ni": 2.41, "Ni–Si": 2.2, "Si–Si": 2.51}, "bulk": {"Ni–Ni": 2.64, "Ni–Si": 2.26, "Si–Si": 2.65}}, "roomiest_hole's_radius_A": {"bicrystal": 2.18, "bulk": 1.93}}, "r²SCAN_sites": {"about": "The 12 most disturbed of the boundary's unlike sites, and then the bulk's.", "columns": ["element", "height_over_the_boundary_A", "in_each_repeat", "bonds", "shortest_bond_A", "mean_bond_A", "voronoi_volume_A3", "bader_charge_e"], "rows": [["Ni", 0.27, 1, 5, 2.21, 2.3, 10.6, -0.64], ["Si", -0.45, 1, 6, 2.3, 2.42, 12.9, 0.42], ["Si", 0.77, 1, 6, 2.2, 2.42, 12.8, 0.53], ["Si", -0.09, 1, 5, 2.22, 2.41, 12.8, 0.54], ["Ni", -0.82, 1, 5, 2.35, 2.39, 12.0, -0.24], ["Ni", 0.32, 1, 7, 2.29, 2.38, 11.2, -0.69], ["Ni", 0.47, 1, 7, 2.25, 2.42, 11.7, -0.48], ["Si", -0.42, 1, 7, 2.21, 2.36, 11.5, 0.56], ["Ni", 1.81, 1, 5, 2.2, 2.3, 13.2, -0.54], ["Ni", -0.91, 1, 6, 2.27, 2.33, 12.1, -0.61], ["Ni", -0.82, 1, 6, 2.3, 2.34, 11.0, -0.46], ["Si", 0.81, 1, 6, 2.26, 2.37, 12.9, 0.46], ["Ni", "bulk", null, 6, 2.26, 2.34, 11.5, -0.53], ["Si", "bulk", null, 6, 2.26, 2.34, 12.3, 0.53]]}, "r²SCAN_other_forms": [{"repeat_in_coincidence_cells": 1, "boundary_energy_J_m2": 1.106, "excess_volume_A3_per_A2": 0.14}, {"repeat_in_coincidence_cells": 1, "boundary_energy_J_m2": 1.143, "excess_volume_A3_per_A2": 0.13}], "r²SCAN_structure": {"about": "The relaxed bicrystal, in Cartesian Å. One boundary lies at z = 13.09, and the other at about 0.", "cell": [[8.266, 0.0, 0.0], [1.045, 8.641, 0.0], [0.0, 0.0, 26.176]], "atoms": ["Ni 4.53 1.17 0.27", "Ni 2.27 2.20 0.32", "Ni 6.73 2.20 0.47", "Si 4.31 3.32 0.77", "Si 8.14 6.57 0.81", "Si 0.42 0.84 0.83", "Si 3.98 8.47 1.01", "Ni 6.17 7.52 1.41", "Ni 2.02 7.32 1.45", "Ni 1.09 4.91 1.75", "Ni 5.31 4.98 1.81", "Si 7.34 3.80 2.04", "Si 5.77 0.88 2.24", "Si 3.20 5.61 2.38", "Si 1.54 2.76 2.42", "Ni 3.62 1.59 2.67", "Ni 7.80 1.59 2.82", "Ni 8.12 7.65 3.05", "Ni 4.04 7.64 3.12", "Si 6.09 6.51 3.43", "Si 4.40 3.60 3.47", "Si 1.90 8.38 3.61", "Si 8.48 5.49 3.75", "Ni 2.28 4.31 4.08", "Ni 6.46 4.34 4.13", "Ni 5.68 1.81 4.38", "Ni 1.60 1.76 4.44", "Si 3.67 0.62 4.70", "Si 3.07 6.35 4.85", "Si 7.75 2.52 4.98", "Si 7.15 8.26 5.06", "Ni 0.94 7.09 5.37", "Ni 5.13 7.10 5.45", "Ni 4.31 4.52 5.73", "Ni 8.50 4.53 5.80", "Si 2.30 3.35 6.12", "Si 0.68 0.46 6.15", "Si 6.37 5.25 6.32", "Si 4.75 2.37 6.39", "Ni 6.81 1.20 6.68", "Ni 2.74 1.19 6.74", "Ni 2.99 7.28 7.05", "Ni 7.15 7.26 7.10", "Si 0.97 6.10 7.40", "Si 7.56 3.22 7.54", "Si 5.04 8.00 7.65", "Si 3.38 5.13 7.79", "Ni 5.42 3.96 8.05", "Ni 1.36 3.96 8.14", "Ni 0.63 1.38 8.32", "Ni 4.78 1.39 8.41", "Si 6.86 0.19 8.69", "Si 6.19 5.97 8.88", "Si 2.69 2.17 8.96", "Si 2.02 7.84 9.06", "Ni 8.28 6.65 9.43", "Ni 4.07 6.73 9.43", "Ni 7.46 4.15 9.73", "Ni 3.38 4.20 9.88", "Si 5.42 2.98 10.10", "Si 3.89 0.10 10.16", "Si 7.91 1.95 10.28", "Si 1.24 4.82 10.43", "Ni 1.77 0.81 10.59", "Ni 5.96 0.80 10.69", "Ni 6.05 6.87 11.03", "Ni 1.94 6.89 11.14", "Si 8.06 7.58 11.55", "Si 2.54 2.80 11.58", "Si 4.00 5.88 11.60", "Si 6.60 4.66 11.88", "Ni 8.60 3.32 12.04", "Ni 4.56 3.65 12.18", "Ni 8.14 0.81 12.26", "Ni 4.05 1.12 12.27", "Si 6.20 2.12 12.64", "Si 3.03 8.62 12.66", "Si 0.73 5.29 13.00", "Ni 4.78 7.47 13.36", "Ni 7.04 6.44 13.41", "Ni 2.58 6.44 13.55", "Si 5.00 5.32 13.86", "Si 1.18 2.07 13.90", "Si 8.89 7.80 13.91", "Si 5.33 0.17 14.10", "Ni 3.14 1.12 14.50", "Ni 7.29 1.32 14.54", "Ni 8.22 3.73 14.84", "Ni 4.00 3.67 14.90", "Si 1.98 4.85 15.13", "Si 3.54 7.76 15.32", "Si 6.11 3.03 15.47", "Si 7.77 5.88 15.50", "Ni 5.70 7.05 15.75", "Ni 1.51 7.05 15.91", "Ni 1.20 0.99 16.14", "Ni 5.27 1.00 16.20", "Si 3.23 2.13 16.51", "Si 4.91 5.04 16.56", "Si 7.41 0.26 16.70", "Si 0.83 3.15 16.84", "Ni 7.03 4.33 17.17", "Ni 2.86 4.30 17.22", "Ni 3.63 6.83 17.46", "Ni 7.71 6.88 17.52", "Si 5.64 8.02 17.79", "Si 6.24 2.29 17.94", "Si 1.56 6.12 18.07", "Si 2.16 0.38 18.14", "Ni 8.37 1.55 18.46", "Ni 4.18 1.54 18.54", "Ni 5.00 4.12 18.82", "Ni 0.81 4.11 18.88", "Si 7.02 5.29 19.21", "Si 8.63 8.18 19.24", "Si 2.94 3.39 19.41", "Si 4.57 6.27 19.48", "Ni 2.50 7.44 19.77", "Ni 6.57 7.45 19.83", "Ni 6.32 1.37 20.14", "Ni 2.16 1.38 20.19", "Si 8.34 2.54 20.49", "Si 1.75 5.43 20.63", "Si 4.27 0.64 20.74", "Si 5.93 3.52 20.88", "Ni 3.89 4.68 21.14", "Ni 7.95 4.68 21.23", "Ni 8.68 7.26 21.41", "Ni 4.53 7.25 21.50", "Si 2.45 8.45 21.78", "Si 3.12 2.67 21.97", "Si 6.62 6.47 22.04", "Si 7.29 0.80 22.15", "Ni 1.03 2.00 22.51", "Ni 5.24 1.91 22.52", "Ni 1.86 4.49 22.82", "Ni 5.93 4.44 22.97", "Si 3.89 5.66 23.18", "Si 5.43 8.54 23.24", "Si 1.40 6.69 23.37", "Si 8.07 3.82 23.51", "Ni 7.54 7.83 23.68", "Ni 3.35 7.84 23.77", "Ni 3.26 1.77 24.12", "Ni 7.37 1.75 24.22", "Si 1.25 1.06 24.64", "Si 6.77 5.84 24.67", "Si 5.31 2.76 24.69", "Si 2.71 3.98 24.97", "Ni 0.71 5.32 25.13", "Ni 4.75 4.99 25.27", "Ni 1.17 7.83 25.35", "Ni 5.27 7.53 25.35", "Si 3.11 6.52 25.72", "Si 6.28 0.02 25.75", "Si 8.58 3.35 26.08"]}, "notes_on_the_results": {"doubts": ["Few or none of the search's random starts led straight to this form, so a lower one may well exist."]}, "run_times": ["search for the boundary's low forms, on the learned potential NEP89 (in LAMMPS) and the learned potential PET-MAD, 4 runs: 1,507 to 1,948 s each on 16 vCPUs (AMD EPYC).", "r²SCAN relaxation of the bulk, in our DFT code (8 atoms): 140 s on 16 vCPUs (AMD EPYC).", "r²SCAN relaxation of one form of the boundary, with single points of it and of the perfect crystal, in our DFT code, 3 runs (144 to 156 atoms): 265 to 377 s each on 32 vCPUs (AMD EPYC, Intel Xeon).", "r²SCAN single points of the bicrystal and the perfect crystal, in our DFT code, 3 runs (144 to 156 atoms): 678 to 2,561 s each on 32 vCPUs (AMD EPYC, AMD EPYC 9755).", "search for the weakest cut, on the learned potential PET-MAD (156 atoms): 152 s on 16 vCPUs (Intel Xeon).", "r²SCAN relaxation and single point of the cleaved cell, in our DFT code, 3 runs (88 to 156 atoms): 1,003 to 2,580 s each on 32 vCPUs (AMD EPYC, AMD EPYC 9755, Intel Xeon).", "PBEsol relaxation of the bulk, in our DFT code (8 atoms): 64 s on 16 vCPUs (AMD EPYC).", "PBEsol single points of the bicrystal and the perfect crystal, in our DFT code (156 atoms): 645 s on 32 vCPUs (AMD EPYC 9755).", "PBEsol single point of the cleaved cell, in our DFT code (156 atoms): 417 s on 32 vCPUs (AMD EPYC).", "RPBE relaxation of the bulk, in our DFT code (8 atoms): 64 s on 16 vCPUs (AMD EPYC).", "RPBE single points of the bicrystal and the perfect crystal, in our DFT code (156 atoms): 1,378 s on 32 vCPUs (AMD EPYC 9755).", "RPBE single point of the cleaved cell, in our DFT code (156 atoms): 350 s on 32 vCPUs (AMD EPYC).", "search for the perfect crystal's weakest flat cut, on the learned potential PET-MAD (88 atoms): 102 s on 8 vCPUs (AMD EPYC)."]}